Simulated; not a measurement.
{"material": "Fm-3m TbAs(100) on R-3m Sr₃V₂O₈(0001)", "family": "metals on semiconductors and insulators", "design": {"substrate": "Sr3V2O8", "film": "TbAs", "fit": 1}, "method": "One abrupt interface between two stoichiometric slabs in vacuum, at 0 K, with the film strained to the substrate. Indices are on the axes of each space group's standard setting. Each crystal was relaxed beforehand in r²SCAN+rVV10 in VASP. The learned potential PET-MAD ranked its faces and endings, and with D3 chose the arrangement, and but for magnetic metals and some other magnets set the film's thinning and inner displacements and each slab's far face, which DFT holds as they are. r²SCAN+rVV10 in our DFT code (PAW, 480 eV, dipole correction) relaxed up to 6 Å on each side of the interface, and the same atoms of each slab alone, for up to three pairs of endings. The values are those of the pair with the highest work of separation less the cost of its two cuts, which is the potential's less what the bare slabs gain in DFT. Band edges are those of the unstrained bulk crystals in HSE06, plus any spin–orbit shift from r²SCAN in VASP, lined up by the atoms' potentials in each slab's middle, and followed to the interface along any field there.", "check_against_measurements": {"summary": "The barriers were compared with published measurements on 249 pairs, whatever face was measured and with a pair's two barriers related by its measured gap, and were 0.45 eV off for electrons and 0.53 for holes (root mean square), with the largest misses on wide gaps. Their differences between two substrates under one metal beat predicting none, though for electrons only narrowly without the gaps of over 5 eV, but those between two metals on one substrate didn't: they were 0.44 eV off against 0.38, though 70% of those measured at 0.2 eV or more had the right sign. The works were compared with those of 62 pairs, mostly from liquid drops on ceramics or glass and then raised by 28% (the median by which the solid metals' calculated surface energies exceed their liquids' measured surface tensions), and were 0.76 J/m² too high on average, most of all on nitrides, SiC and diamond, and their differences were worse than predicting none (1.04 against 0.54 J/m²). The dipole is unchecked. Where two metals' barriers were calculated to differ by 0.65 eV or more, the measured difference was typically a third of that, so a ranking of metals is the calculation's, and may not hold in real contacts. The 25 electron barriers that were calculated at 0.6 eV or less, with 1.5 eV or more for holes, were 0.5 eV too low on average. About a fifth of the library was added after this comparison: most of its magnets, ordered alloys and semimetals, every crystal of over 24 atoms, and those with Pr, Nd or a noble gas. Eleven electron barriers with those metals, seven of them Cr's, were then 0.77 eV off, or 0.43 without Cr on BN, which was 2.2 eV too low. Three more were stopped unfinished.", "properties": {"electron barrier": {"bar": "missed, with an error in a change of substrate of 0.63 eV, against a bar of 0.40 and 1.31 for predicting no change", "least_change_taken_as_resolved": "0.65 eV"}, "hole barrier": {"bar": "missed, with an error in a change of substrate of 0.80 eV, against a bar of 0.40 and 1.71 for predicting no change", "least_change_taken_as_resolved": "0.8 eV"}}, "failed": {"a barrier's change between two metals on one substrate": "an error of 0.44 eV, against a bar of 0.40 and 0.38 for predicting no change", "work of separation": "an error in a change of 1.04 J/m², against a bar of 0.45 and 0.54 for predicting no change"}}, "known_limit": "Against measurements of liquid metals on crystals with a gap, this method's works of separation did worse than predicting no change. They are those of ideal, clean faces, and can be many times the measured ones, above all on diamond, SiC and nitrides. Where our DFT code holds a lanthanide's 4f shell in the core, it uses pslibrary's PAW files with an added f projector. That projector was set by agreement with VASP, so a repeat in VASP isn't wholly independent. Our DFT code often warns that a k-mesh, which is shifted off Γ, lacks the crystal's symmetry. For 107 bulk crystals with that warning, the HSE06 gaps were within 0.1 eV of VASP's. Its effect on the slabs is untested.", "warnings": ["The 4f electrons of Tb are held in the core, as for a trivalent atom, by pslibrary's PAW files with an added f projector that was set by agreement with VASP.", "Nothing tests how far the two crystals would react in time, or whether this interface could be grown. Other faces, endings or oxygen contents can give very different values."], "caution": "Some of these results are doubtful; see the notes after them.", "substrate": {"formula": "Sr3V2O8", "space_group": "R-3m", "lattice_lengths_A": [5.579, 5.579, 20.135], "face": "(0001)", "cells_in_the_ending": 1, "outer_planes_before_relaxing": "Sr, O₃ at 0.6 Å, V at 1.2 Å, SrO at 2.5 Å", "on_the_relaxed_bare_face": "each element's outermost atom lies at a depth of 0.0 Å for Sr, 0.3 Å for O and 1.0 Å for V", "hse06_gap_eV": 5.23, "r2scan_rvv10_gap_without_spin_orbit_coupling_eV": 4.06, "spin_orbit_coupling_included": true, "bare_ionisation_energy_eV": 5.37, "bare_electron_affinity_eV": 0.13}, "film": {"formula": "TbAs", "space_group": "Fm-3m", "lattice_lengths_A": [5.824, 5.824, 5.824], "face": "(100)", "cells_in_the_ending": 1, "outer_planes_before_relaxing": "TbAs, TbAs at 2.9 Å", "on_the_relaxed_bare_face": "each element's outermost atom lies at a depth of 0.0 Å for As and 0.2 Å for Tb", "note": "The lattice lengths are the unstrained crystal's, and the bare levels the strained film's.", "bare_work_function_eV": 3.98}, "fit": "5 cells of TbAs(100) on 3 of Sr₃V₂O₈(0001), with [001] along [1-210], in 80.9 Å² and 157 atoms; the film is strained by −0.4% and −4.2% in the plane and +0.8% along its normal", "values": {"electron_barrier_eV": 1.14, "hole_barrier_eV": 4.1, "work_of_separation_J_per_m2": 0.66, "shortest_distance_across_A": 2.26, "interface_dipole_eV": 2.71}, "standard_errors": {}, "definitions": {"electron_barrier_eV": "The substrate's conduction edge less the Fermi level.", "hole_barrier_eV": "The Fermi level less the substrate's valence edge.", "work_of_separation_J_per_m2": "The energy to part the interface into two relaxed slabs, with the film still strained.", "shortest_distance_across_A": "The shortest distance between an atom of the substrate and one of the film.", "interface_dipole_eV": "How far joining raises the film's levels against the substrate's, from where a common vacuum level puts them."}, "search": ["the learned potential PET-MAD, with D3's dispersion, relaxed 32 placings, and has a work of separation of 0.80 J/m² for this one", "Sr₃V₂O₈ ends, before relaxing and in one cell of its face, in Sr, O₃ at 0.6 Å, V at 1.2 Å, SrO at 2.5 Å", "TbAs ends, before relaxing and in one cell of its face, in TbAs, TbAs at 2.9 Å", "the potential has no spin, and was given Y in place of Tb"], "other_endings": [], "bonding": "shortest distance across 2.26 Å (Tb–O, the film's atom first); contacts within 1.17 times their covalent radii and 0.7 Å of both atoms' shortest: Tb–O 2.5 per nm² at 2.26–2.33 Å, As–Sr 3.7 per nm² at 3.18–3.36 Å, Tb–Sr 3.7 per nm² at 3.66–3.84 Å", "structure": {"cell_A": [[5.579, 0.0, 0.0], [-2.789, 14.494, 0.0], [0.0, 0.0, 44.8]], "symbols": "Sr O O O V O Sr O V O O O Sr Sr O O O V O Sr O V O O O Sr Sr O O O V O Sr O V O O O Sr Sr O O O V O Sr O V O O O Sr Sr O O O V O Sr O V O O O Sr Sr O O O V O Sr O V O O O Sr Sr O O O V O Sr O V O O O Sr Sr O O O V O Sr O V O O O Sr Sr O O O V O Sr O V O O O Sr Tb As Tb As Tb As Tb As Tb As Tb As Tb As Tb As Tb As Tb As Tb As Tb As Tb As Tb As Tb As Tb As Tb As Tb As Tb As Tb As", "substrate_atoms": 117, "positions_from_the_learned_potential_A": [[5.48, 0.01, 7.28], [4.23, 2.18, 7.7], [1.51, 2.73, 7.9], [-0.37, 4.95, 7.52], [2.74, 1.61, 8.29], [2.98, 4.67, 9.56], [-0.16, 3.41, 9.69], [2.88, 1.29, 9.96], [2.78, 4.83, 11.23], [1.4, 3.99, 11.77], [4.16, 4.08, 11.9], [-0.07, 1.63, 11.73], [2.79, 1.61, 12.37], [0.0, 3.22, 13.79], [1.4, 0.81, 14.39], [4.18, 0.81, 14.39], [2.79, 3.22, 14.39], [2.79, 4.83, 14.98], [-0.0, 3.22, 16.2], [2.79, 1.61, 16.44], [2.79, 4.83, 16.67], [-0.0, 3.22, 17.9], [4.18, 2.42, 18.49], [1.4, 2.42, 18.49], [2.79, 0.0, 18.49], [2.79, 4.83, 19.08], [2.79, 1.61, 20.5], [1.52, 3.8, 21.04], [4.32, 4.28, 21.17], [-0.28, 1.69, 21.41], [0.05, 3.33, 21.75], [2.31, 1.36, 23.25], [-2.63, 14.36, 23.18], [0.26, 3.8, 23.38], [2.87, 1.52, 24.85], [2.06, 0.42, 26.01], [4.55, 1.34, 24.88], [2.57, 3.14, 25.27], [0.05, 3.43, 25.71], [2.69, 4.84, 7.28], [1.45, 7.01, 7.7], [-1.28, 7.56, 7.9], [2.42, 9.78, 7.52], [-0.05, 6.44, 8.29], [0.19, 9.51, 9.56], [2.62, 8.25, 9.69], [0.1, 6.12, 9.96], [-0.01, 9.66, 11.23], [-1.39, 8.82, 11.77], [1.37, 8.91, 11.9], [2.72, 6.47, 11.73], [-0.0, 6.44, 12.37], [2.79, 8.05, 13.79], [4.18, 5.64, 14.39], [1.39, 5.64, 14.39], [-0.0, 8.05, 14.39], [0.0, 9.66, 14.98], [2.79, 8.05, 16.2], [0.0, 6.44, 16.44], [0.0, 9.66, 16.67], [2.79, 8.05, 17.9], [1.39, 7.25, 18.49], [-1.39, 7.25, 18.49], [0.0, 4.83, 18.49], [-0.0, 9.66, 19.08], [0.0, 6.44, 20.5], [-1.42, 8.66, 20.98], [1.37, 8.9, 21.26], [2.5, 6.38, 21.27], [2.76, 8.02, 21.72], [0.44, 7.4, 24.12], [2.73, 4.72, 23.22], [3.14, 8.11, 23.37], [-0.25, 6.7, 25.5], [4.18, 5.56, 25.07], [1.1, 5.95, 26.33], [-0.91, 8.0, 26.46], [2.37, 8.34, 25.63], [-0.1, 9.67, 7.28], [-1.34, 11.84, 7.7], [1.51, 12.39, 7.9], [2.42, 0.12, 7.52], [2.74, 11.27, 8.29], [-2.6, 14.34, 9.56], [-0.16, 13.08, 9.69], [2.88, 10.95, 9.96], [5.57, 0.0, 11.23], [1.4, 13.65, 11.77], [-1.42, 13.74, 11.9], [-0.07, 11.3, 11.73], [2.79, 11.27, 12.37], [0.0, 12.88, 13.79], [1.4, 10.47, 14.39], [-1.4, 10.47, 14.39], [2.79, 12.88, 14.39], [2.79, 14.49, 14.98], [0.0, 12.88, 16.2], [2.79, 11.27, 16.44], [2.79, 14.49, 16.67], [0.0, 12.88, 17.9], [-1.4, 12.08, 18.49], [1.4, 12.08, 18.49], [2.79, 9.66, 18.49], [2.79, 14.49, 19.08], [2.79, 11.27, 20.5], [1.46, 13.61, 21.15], [-1.31, 13.82, 21.04], [-0.1, 11.28, 21.09], [-0.0, 12.89, 21.66], [2.92, 11.46, 22.84], [-0.33, 9.65, 23.09], [-0.12, 12.9, 23.35], [2.65, 11.3, 24.51], [1.22, 10.42, 24.9], [-1.62, 10.45, 25.16], [2.55, 12.83, 25.22], [-0.1, 12.47, 25.67], [4.44, 5.79, 37.37], [1.65, 5.79, 37.52], [1.65, 5.79, 34.56], [4.44, 5.79, 34.53], [4.42, 5.83, 31.61], [4.39, 2.89, 31.73], [1.57, 5.79, 28.57], [4.36, 5.68, 28.78], [-1.14, 11.59, 37.37], [1.65, 11.59, 37.52], [1.65, 11.59, 34.56], [-1.14, 11.59, 34.53], [-1.09, 11.62, 31.58], [-1.1, 8.71, 31.62], [1.77, 11.63, 28.87], [-1.03, 11.64, 28.62], [1.65, 8.69, 37.37], [-1.14, 8.69, 37.52], [-1.14, 8.69, 34.56], [1.65, 8.69, 34.53], [1.69, 8.66, 31.59], [1.63, 5.79, 31.64], [-1.02, 8.65, 28.59], [1.76, 8.73, 28.72], [1.65, 2.9, 37.37], [4.44, 2.9, 37.52], [4.44, 2.89, 34.56], [1.65, 2.89, 34.53], [1.6, 2.88, 31.63], [1.65, 0.01, 31.62], [4.31, 2.86, 28.99], [1.51, 2.93, 28.69], [1.65, 14.49, 37.37], [-1.14, 14.49, 37.52], [-1.14, 14.49, 34.56], [1.65, 14.49, 34.53], [1.65, 14.48, 31.59], [1.7, 11.59, 31.66], [1.65, 0.15, 28.25], [4.44, 0.0, 28.66]], "relaxed_positions_A": [[5.48, 0.01, 7.28], [4.23, 2.18, 7.7], [1.51, 2.73, 7.9], [-0.37, 4.95, 7.52], [2.74, 1.61, 8.29], [2.98, 4.67, 9.56], [-0.16, 3.41, 9.69], [2.88, 1.29, 9.96], [2.78, 4.83, 11.23], [1.4, 3.99, 11.77], [4.16, 4.08, 11.9], [-0.07, 1.63, 11.73], [2.79, 1.61, 12.37], [0.0, 3.22, 13.79], [1.4, 0.81, 14.39], [4.18, 0.81, 14.39], [2.79, 3.22, 14.39], [2.79, 4.83, 14.98], [0.0, 3.22, 16.2], [2.79, 1.61, 16.44], [2.79, 4.83, 16.67], [0.0, 3.22, 17.9], [4.18, 2.42, 18.49], [1.4, 2.42, 18.49], [2.79, 0.0, 18.49], [2.79, 4.83, 19.08], [2.79, 1.61, 20.5], [1.47, 3.88, 20.95], [4.28, 4.25, 21.1], [-0.22, 1.67, 21.29], [0.04, 3.32, 21.68], [2.44, 1.65, 22.94], [-2.47, 14.44, 23.22], [0.22, 3.75, 23.31], [2.89, 1.61, 24.61], [1.94, 0.43, 25.4], [4.57, 1.37, 24.76], [2.55, 3.17, 25.2], [0.07, 3.4, 25.68], [2.69, 4.84, 7.28], [1.45, 7.01, 7.7], [-1.28, 7.56, 7.9], [2.42, 9.78, 7.52], [-0.05, 6.44, 8.29], [0.19, 9.51, 9.56], [2.62, 8.25, 9.69], [0.1, 6.12, 9.96], [-0.01, 9.66, 11.23], [-1.39, 8.82, 11.77], [1.37, 8.91, 11.9], [2.72, 6.47, 11.73], [0.0, 6.44, 12.37], [2.79, 8.05, 13.79], [4.18, 5.64, 14.39], [1.39, 5.64, 14.39], [0.0, 8.05, 14.39], [0.0, 9.66, 14.98], [2.79, 8.05, 16.2], [0.0, 6.44, 16.44], [0.0, 9.66, 16.67], [2.79, 8.05, 17.9], [1.39, 7.25, 18.49], [-1.39, 7.25, 18.49], [0.0, 4.83, 18.49], [0.0, 9.66, 19.08], [0.0, 6.44, 20.5], [-1.4, 8.66, 20.96], [1.4, 8.94, 21.22], [2.51, 6.4, 21.26], [2.77, 8.04, 21.71], [0.42, 7.43, 24.1], [2.71, 4.66, 23.17], [3.12, 8.17, 23.35], [-0.27, 6.68, 25.46], [4.19, 5.53, 24.97], [1.06, 5.92, 26.3], [-0.97, 7.94, 26.44], [2.32, 8.34, 25.63], [-0.1, 9.67, 7.28], [-1.34, 11.84, 7.7], [1.51, 12.39, 7.9], [2.42, 0.12, 7.52], [2.74, 11.27, 8.29], [-2.6, 14.34, 9.56], [-0.16, 13.08, 9.69], [2.88, 10.95, 9.96], [5.57, 0.0, 11.23], [1.4, 13.65, 11.77], [-1.42, 13.74, 11.9], [-0.07, 11.3, 11.73], [2.79, 11.27, 12.37], [0.0, 12.88, 13.79], [1.4, 10.47, 14.39], [-1.4, 10.47, 14.39], [2.79, 12.88, 14.39], [2.79, 14.49, 14.98], [0.0, 12.88, 16.2], [2.79, 11.27, 16.44], [2.79, 14.49, 16.67], [0.0, 12.88, 17.9], [-1.4, 12.08, 18.49], [1.4, 12.08, 18.49], [2.79, 9.66, 18.49], [2.79, 14.49, 19.08], [2.79, 11.27, 20.5], [1.51, 13.57, 21.13], [-1.26, 13.83, 21.01], [-0.11, 11.27, 21.04], [0.02, 12.88, 21.63], [2.92, 11.37, 22.83], [-0.33, 9.72, 23.11], [-0.13, 12.86, 23.31], [2.64, 11.31, 24.51], [1.2, 10.46, 24.95], [-1.63, 10.5, 25.19], [2.53, 12.87, 25.15], [-0.11, 12.59, 25.71], [4.35, 5.67, 37.42], [1.56, 5.67, 37.58], [1.56, 5.67, 34.61], [4.35, 5.67, 34.58], [4.35, 5.7, 31.63], [4.31, 2.76, 31.74], [1.51, 5.65, 28.56], [4.29, 5.55, 28.75], [-1.23, 11.46, 37.42], [1.56, 11.46, 37.58], [1.56, 11.46, 34.61], [-1.23, 11.46, 34.58], [-1.19, 11.45, 31.67], [-1.19, 8.57, 31.66], [1.65, 11.46, 28.93], [-1.14, 11.49, 28.65], [1.56, 8.57, 37.42], [-1.23, 8.57, 37.58], [-1.23, 8.56, 34.61], [1.56, 8.57, 34.58], [1.6, 8.53, 31.64], [1.55, 5.67, 31.67], [-1.1, 8.53, 28.62], [1.69, 8.6, 28.73], [1.56, 2.77, 37.42], [4.35, 2.77, 37.58], [4.35, 2.77, 34.61], [1.56, 2.77, 34.58], [1.52, 2.8, 31.68], [1.54, -0.12, 31.68], [4.22, 2.73, 28.99], [1.44, 2.75, 28.67], [1.56, 14.36, 37.42], [-1.23, 14.36, 37.58], [-1.23, 14.36, 34.61], [1.56, 14.36, 34.58], [1.54, 14.36, 31.68], [1.6, 11.46, 31.71], [1.5, -0.09, 28.84], [4.29, -0.15, 28.67]], "largest_force_eV_per_A": 0.056}, "notes_on_the_results": {"warnings": ["TbAs has few states at its Fermi level, which its faces, strain or doping can therefore move, and it's calculated without spin–orbit coupling.", "The joined cell has rearranged, moving an atom of O in Sr₃V₂O₈ by 1.6 Å, and another search could end elsewhere."]}, "run_times": ["structure search with the learned potential PET-MAD and D3 (157 atoms): 558 s on 16 vCPUs (AMD EPYC).", "r²SCAN+rVV10 potentials and edges of a bulk crystal in our DFT code (13 atoms): 11 s on 16 vCPUs (AMD EPYC).", "HSE06 band edges of a bulk crystal in our DFT code (13 atoms): 22 s on 16 vCPUs (AMD EPYC).", "r²SCAN+rVV10 relaxation of a slab in our DFT code, 3 runs (40 to 157 atoms): 77 to 1,152 s each on 16 vCPUs (Intel Xeon).", "r²SCAN+rVV10 single point of a slab in our DFT code, 2 runs (117 to 157 atoms): 210 to 454 s each on 60 vCPUs (AMD EPYC, Intel Xeon).", "r²SCAN+rVV10 single point of a slab in our DFT code (40 atoms): 88 s on 16 vCPUs (Intel Xeon)."]}